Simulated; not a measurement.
{"series": "Paramagnetic pairs with a vacancy of O in orthorhombic Si₂N₂O, at the charge 0", "what_changes": "its partner (a small v is a vacancy)", "about": "These values are gathered from the members' own records, and the series may have further members that aren't given here. A pair of members is compared in the methods that have both. The methods disagree on it if two put it in opposite orders, each by more than any stated margin, and it's otherwise too close to tell if one is within that margin. Signs are counted likewise. A percentage is null where the mean size is within the margin. Agreement between methods doesn't show that they're right.", "quantities": [{"quantity": "the principal hyperfine coupling of ¹⁴N, for the shell and along the axis where it's largest in HSE06, in MHz", "methods_and_checks": ["These are calculated by DFT in VASP, in HSE06, a dielectric-dependent PBE0, r²SCAN and PBEsol, all at HSE06's static structure, with no spin–orbit coupling. Even in the hybrids, a small isotropic part can be off by tens of per cent or more for that reason, as each record's tests on radicals show. Each cell has one k-point. For the same spin density a coupling goes as 1/S. Against measured couplings, HSE06's median error in size was 7% for nuclei other than transition-metal guests' own, which passed our check, and 39% for those, which missed it: d³ and d⁵ ions were too small, and the d⁷ and d⁸ ions of Co, Ni and Cu too large."], "members": [{"member": "Al_Si, S = 1/2", "note": "never the lowest charge", "HSE06": 29.8, "DD-PBE0": 30.2, "r²SCAN": 31.8, "PBEsol": 28.3}, {"member": "B_Si, S = 1/2", "HSE06": 37.3, "DD-PBE0": 37.4, "r²SCAN": 39.5, "PBEsol": 37.0}, {"member": "C_N, S = 1/2", "HSE06": 11.6, "DD-PBE0": 11.6, "r²SCAN": 13.2, "PBEsol": 11.9}, {"member": "N_O, S = 1/2", "HSE06": 103.0, "DD-PBE0": 105.0, "r²SCAN": 123.0, "PBEsol": 81.6}, {"member": "v_Si, S = 1", "note": "another state is close", "HSE06": 59.7, "DD-PBE0": 61.6, "r²SCAN": 68.9, "PBEsol": 48.8}], "agreement": {"margin": 1.0, "all methods": {"on_each_member's_sign": {"agree": 5, "disagree": 0}, "on_each_pair's_order": {"agree": 10, "disagree": 0}}, "DD-PBE0 against HSE06": {"on_each_member's_sign": {"agree": 5, "disagree": 0}, "on_each_pair's_order": {"agree": 10, "disagree": 0}, "mean_difference": 0.88, "mean_absolute_difference_as_percent_of_the_mean_size": 1.8, "mean_absolute_difference_in_changes_between_members_as_percent_of_their_mean_size": 2.7}, "r²SCAN against HSE06": {"on_each_member's_sign": {"agree": 5, "disagree": 0}, "on_each_pair's_order": {"agree": 10, "disagree": 0}, "mean_difference": 7.0, "mean_absolute_difference_as_percent_of_the_mean_size": 14.5, "mean_absolute_difference_in_changes_between_members_as_percent_of_their_mean_size": 20.7}, "PBEsol against HSE06": {"on_each_member's_sign": {"agree": 5, "disagree": 0}, "on_each_pair's_order": {"agree": 10, "disagree": 0}, "mean_difference": -6.76, "mean_absolute_difference_as_percent_of_the_mean_size": 14.3, "mean_absolute_difference_in_changes_between_members_as_percent_of_their_mean_size": 25.4}}}, {"quantity": "the principal hyperfine coupling of ¹⁷O, for the shell and along the axis where it's largest in HSE06, in MHz", "methods_and_checks": ["These are calculated by DFT in VASP, in HSE06, a dielectric-dependent PBE0, r²SCAN and PBEsol, all at HSE06's static structure, with no spin–orbit coupling. Even in the hybrids, a small isotropic part can be off by tens of per cent or more for that reason, as each record's tests on radicals show. Each cell has one k-point. For the same spin density a coupling goes as 1/S. Against measured couplings, HSE06's median error in size was 7% for nuclei other than transition-metal guests' own, which passed our check, and 39% for those, which missed it: d³ and d⁵ ions were too small, and the d⁷ and d⁸ ions of Co, Ni and Cu too large."], "members": [{"member": "Al_Si, S = 1/2", "note": "never the lowest charge", "HSE06": -4.98, "DD-PBE0": -4.81, "r²SCAN": -5.73, "PBEsol": -5.97}, {"member": "B_Si, S = 1/2", "HSE06": -6.15, "DD-PBE0": -5.93, "r²SCAN": -6.96, "PBEsol": -7.37}, {"member": "C_N, S = 1/2", "HSE06": -11.1, "DD-PBE0": -11.1, "r²SCAN": -12.4, "PBEsol": -11.0}, {"member": "N_O, S = 1/2", "HSE06": -3.22, "DD-PBE0": -2.92, "r²SCAN": -4.23, "PBEsol": -5.23}, {"member": "v_Si, S = 1", "note": "another state is close", "HSE06": -4.46, "DD-PBE0": -4.6, "r²SCAN": -4.74, "PBEsol": -3.91}], "agreement": {"margin": 1.0, "all methods": {"on_each_member's_sign": {"agree": 5, "disagree": 0}, "on_each_pair's_order": {"agree": 7, "disagree": 1, "too_close_to_tell": 2}}, "DD-PBE0 against HSE06": {"on_each_member's_sign": {"agree": 5, "disagree": 0}, "on_each_pair's_order": {"agree": 9, "disagree": 0, "too_close_to_tell": 1}, "mean_difference": 0.11, "mean_absolute_difference_as_percent_of_the_mean_size": 2.8, "mean_absolute_difference_in_changes_between_members_as_percent_of_their_mean_size": 6.3}, "r²SCAN against HSE06": {"on_each_member's_sign": {"agree": 5, "disagree": 0}, "on_each_pair's_order": {"agree": 8, "disagree": 0, "too_close_to_tell": 2}, "mean_difference": -0.83, "mean_absolute_difference_as_percent_of_the_mean_size": 13.9, "mean_absolute_difference_in_changes_between_members_as_percent_of_their_mean_size": 13.2}, "PBEsol against HSE06": {"on_each_member's_sign": {"agree": 5, "disagree": 0}, "on_each_pair's_order": {"agree": 7, "disagree": 1, "too_close_to_tell": 2}, "mean_difference": -0.714, "mean_absolute_difference_as_percent_of_the_mean_size": 16.3, "mean_absolute_difference_in_changes_between_members_as_percent_of_their_mean_size": 36.9}}}, {"quantity": "the principal hyperfine coupling of ²⁹Si, for the shell and along the axis where it's largest in HSE06, in MHz", "methods_and_checks": ["These are calculated by DFT in VASP, in HSE06, a dielectric-dependent PBE0, r²SCAN and PBEsol, all at HSE06's static structure, with no spin–orbit coupling. Even in the hybrids, a small isotropic part can be off by tens of per cent or more for that reason, as each record's tests on radicals show. Each cell has one k-point. For the same spin density a coupling goes as 1/S. Against measured couplings, HSE06's median error in size was 7% for nuclei other than transition-metal guests' own, which passed our check, and 39% for those, which missed it: d³ and d⁵ ions were too small, and the d⁷ and d⁸ ions of Co, Ni and Cu too large."], "members": [{"member": "Al_Si, S = 1/2", "note": "never the lowest charge", "HSE06": -430.0, "DD-PBE0": -435.0, "r²SCAN": -448.0, "PBEsol": -410.0}, {"member": "B_Si, S = 1/2", "HSE06": -984.0, "DD-PBE0": -993.0, "r²SCAN": -1000.0, "PBEsol": -942.0}, {"member": "C_N, S = 1/2", "HSE06": 41.0, "DD-PBE0": 43.5, "r²SCAN": 40.2, "PBEsol": 27.8}, {"member": "N_O, S = 1/2", "HSE06": 33.9, "DD-PBE0": 35.4, "r²SCAN": 34.6, "PBEsol": 26.2}, {"member": "v_Si, S = 1", "note": "another state is close", "HSE06": 17.9, "DD-PBE0": 18.8, "r²SCAN": 18.0, "PBEsol": 14.9}], "agreement": {"margin": 1.0, "all methods": {"on_each_member's_sign": {"agree": 5, "disagree": 0}, "on_each_pair's_order": {"agree": 10, "disagree": 0}}, "DD-PBE0 against HSE06": {"on_each_member's_sign": {"agree": 5, "disagree": 0}, "on_each_pair's_order": {"agree": 10, "disagree": 0}, "mean_difference": -1.82, "mean_absolute_difference_as_percent_of_the_mean_size": 1.3, "mean_absolute_difference_in_changes_between_members_as_percent_of_their_mean_size": 1.2}, "r²SCAN against HSE06": {"on_each_member's_sign": {"agree": 5, "disagree": 0}, "on_each_pair's_order": {"agree": 10, "disagree": 0}, "mean_difference": -6.8, "mean_absolute_difference_as_percent_of_the_mean_size": 2.4, "mean_absolute_difference_in_changes_between_members_as_percent_of_their_mean_size": 2.1}, "PBEsol against HSE06": {"on_each_member's_sign": {"agree": 5, "disagree": 0}, "on_each_pair's_order": {"agree": 10, "disagree": 0}, "mean_difference": 7.62, "mean_absolute_difference_as_percent_of_the_mean_size": 5.7, "mean_absolute_difference_in_changes_between_members_as_percent_of_their_mean_size": 5.5}}}]}